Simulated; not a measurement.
{"material": "Fm-3m MgO(100) on P4₂/mnm FeF₂(110)", "family": "junctions of semiconductors and insulators", "design": {"substrate": "FeF2", "film": "MgO", "fit": 1}, "method": "One abrupt interface between two stoichiometric slabs in vacuum, at 0 K, with the film strained to the substrate. Indices are on the axes of each space group's standard setting. Each crystal was relaxed beforehand in r²SCAN+rVV10 in VASP. The learned potential PET-MAD ranked its faces and endings, and with D3 chose the arrangement, and but for magnetic metals and some other magnets set the film's thinning and inner displacements and each slab's far face, which DFT holds as they are. r²SCAN+rVV10 in our DFT code (PAW, 480 eV, dipole correction) relaxed up to 6 Å on each side of the interface, and the same atoms of each slab alone, for up to three pairs of endings. The values are those of the pair with the highest work of separation less the cost of its two cuts, which is the potential's less what the bare slabs gain in DFT. Band edges are those of the unstrained bulk crystals in HSE06, plus any spin–orbit shift from r²SCAN in VASP, lined up by the atoms' potentials in each slab's middle, and followed to the interface along any field there.", "check_against_measurements": {"summary": "The valence offsets were compared with published measurements on 103 pairs, whatever face was measured, and the conduction offsets on 40, many of them derived from measured gaps. They were 0.91 and 0.93 eV off (root mean square). Half of the valence offsets were within 0.38 eV, but 19 missed by over 1 eV, and the worst by 3.9 eV. Sorted afterwards, those with a face that is said to be made neutral by a partly filled plane, or with a warning of a field, did no better than predicting no change, and those with a gap of over 6 eV were about 1.2 eV off. The work and the dipole are unchecked. About a fifth of the library was added after this comparison: most of its magnets, ordered alloys and semimetals, every crystal of over 24 atoms, and those with Pr, Nd or a noble gas.", "properties": {"valence offset": {"bar": "missed, with a mean error in a change of 0.92 eV, against a bar of 0.35 and 1.76 for predicting no change", "least_change_taken_as_resolved": "0.95 eV"}, "conduction offset": {"bar": "missed, with a mean error in a change of 0.70 eV, against a bar of 0.35 and 1.42 for predicting no change", "least_change_taken_as_resolved": "0.95 eV"}}}, "known_limit": "Our DFT code often warns that a k-mesh, which is shifted off Γ, lacks the crystal's symmetry. For 107 bulk crystals with that warning, the HSE06 gaps were within 0.1 eV of VASP's. Its effect on the slabs is untested.", "warnings": ["HSE06 can miss a magnet's gap by over 1 eV. It makes those of iron(III)'s and chromium(III)'s oxides too wide, and those of manganese(II)'s compounds too narrow.", "Nothing tests how far the two crystals would react in time, or whether this interface could be grown. Other faces, endings or oxygen contents can give very different values."], "caution": "Some of these results are doubtful; see the notes after them.", "substrate": {"formula": "FeF2", "space_group": "P4_2/mnm", "lattice_lengths_A": [4.618, 4.618, 3.331], "face": "(110)", "cells_in_the_ending": 1, "outer_planes_before_relaxing": "F, Fe₂F₂ at 1.3 Å, F at 2.6 Å", "on_the_relaxed_bare_face": "each element's outermost atom lies at a depth of 0.0 Å for F and 1.1 Å for Fe", "space_group_note": "The group is that without the spins. The cell was relaxed in a magnetic order of lower symmetry.", "hse06_gap_eV": 3.71, "r2scan_rvv10_gap_without_spin_orbit_coupling_eV": 1.29, "spin_orbit_coupling_included": false, "bare_ionisation_energy_eV": 6.26, "bare_electron_affinity_eV": 2.55}, "film": {"formula": "MgO", "space_group": "Fm-3m", "lattice_lengths_A": [4.185, 4.185, 4.185], "face": "(100)", "cells_in_the_ending": 1, "outer_planes_before_relaxing": "MgO, MgO at 2.1 Å", "on_the_relaxed_bare_face": "each element's outermost atom lies at a depth of 0.0 Å for O and 0.0 Å for Mg", "note": "The lattice lengths are the unstrained crystal's, and the bare levels the strained film's.", "hse06_gap_eV": 6.69, "r2scan_rvv10_gap_without_spin_orbit_coupling_eV": 5.78, "spin_orbit_coupling_included": false, "bare_ionisation_energy_eV": 6.29, "bare_electron_affinity_eV": -0.41}, "fit": "5 cells of MgO(100) on 2 of FeF₂(110), with [031] along [1-10], in 43.5 Å² and 174 atoms; the film is strained by +0.7% and −1.3% in the plane and +0.4% along its normal", "values": {"valence_offset_eV": -2.02, "conduction_offset_eV": 0.97, "work_of_separation_J_per_m2": 1.14, "shortest_distance_across_A": 1.96, "interface_dipole_eV": -1.99, "alignment": "straddling (type I), with the lower conduction edge in FeF₂ and the higher valence edge in FeF₂"}, "standard_errors": {}, "definitions": {"valence_offset_eV": "The film's valence edge less the substrate's.", "conduction_offset_eV": "The film's conduction edge less the substrate's.", "work_of_separation_J_per_m2": "The energy to part the interface into two relaxed slabs, with the film still strained.", "shortest_distance_across_A": "The shortest distance between an atom of the substrate and one of the film.", "interface_dipole_eV": "How far joining raises the film's levels against the substrate's, from where a common vacuum level puts them."}, "search": ["the learned potential PET-MAD, with D3's dispersion, relaxed 32 placings, and has a work of separation of 1.24 J/m² for this one", "FeF₂ ends, before relaxing and in one cell of its face, in F, Fe₂F₂ at 1.3 Å, F at 2.6 Å", "MgO ends, before relaxing and in one cell of its face, in MgO, MgO at 2.1 Å", "the potential has no spin, and was given Zn in place of Fe"], "other_endings": [], "bonding": "shortest distance across 1.96 Å (Mg–F, the film's atom first); contacts within 1.17 times their covalent radii and 0.7 Å of both atoms' shortest: Mg–F 9.2 per nm² at 1.96–2.13 Å, O–Fe 2.3 per nm² at 2.30 Å, Mg–Fe 4.6 per nm² at 3.00–3.03 Å", "magnetism": ["bulk FeF₂ is antiferromagnetic, with 3.7 µB on Fe, which came lowest from 7 collinear starts in VASP's r²SCAN before it was relaxed; longer and non-collinear orders weren't tried, and the real crystal's may differ", "in our DFT code's spheres, which differ from VASP's, its magnetic atoms nearest the interface have 3.4 µB on Fe, against 3.3 to 3.4 µB on Fe at the bare face; inside the slab they have 3.4 µB on Fe", "FeF₂'s cells are counted as magnetic ones, and its slab's moments needn't cancel", "with spins started as in the bulk, the joined cell has −0.1 µB, and its parts −0.2"], "moments_of_the_structures_atoms_bohr_magnetons": [-0.11, 3.32, -3.4, 0.03, 0.03, 0.01, 0.02, 3.37, -3.39, 0.0, 0.0, -0.01, -0.01, 3.38, -3.38, 0.01, 0.01, -0.0, -0.0, 3.38, -3.38, 0.0, 0.0, -0.01, -0.0, 3.38, -3.38, 0.0, 0.0, 0.0, 0.0, 3.34, -3.38, 0.01, 0.01, -0.03, -0.01, 3.45, -3.44, 0.02, 0.01, -0.04, -0.11, 3.32, -3.4, 0.03, 0.03, 0.01, 0.02, 3.37, -3.39, 0.0, 0.0, -0.01, -0.01, 3.38, -3.38, 0.01, 0.01, -0.0, -0.0, 3.38, -3.38, 0.0, 0.0, -0.01, -0.0, 3.38, -3.38, 0.0, 0.0, 0.0, 0.0, 3.34, -3.37, 0.01, 0.01, -0.02, -0.01, 3.45, -3.4, 0.03, 0.03, -0.04, 0.0, -0.0, -0.0, 0.0, -0.0, 0.0, 0.0, -0.0, -0.0, -0.0, 0.0, -0.0, 0.0, -0.0, 0.0, 0.0, -0.0, 0.04, 0.0, 0.0, -0.0, 0.0, 0.0, -0.0, -0.0, 0.0, -0.0, 0.0, -0.0, 0.0, 0.0, -0.0, 0.0, 0.0, -0.0, 0.04, -0.0, 0.0, -0.0, -0.0, 0.0, -0.0, 0.0, -0.0, -0.0, 0.0, 0.0, -0.0, 0.0, 0.0, -0.0, 0.0, -0.0, -0.04, 0.0, 0.0, -0.0, -0.0, -0.0, -0.0, -0.0, -0.0, 0.0, -0.0, 0.0, -0.0, 0.0, 0.0, -0.0, 0.0, 0.0, -0.0, 0.0, 0.0, 0.0, 0.0, -0.0, 0.0, -0.0, -0.0, -0.0, -0.0, 0.0, 0.0, 0.0, 0.0, -0.0, 0.0, -0.0, -0.0], "structure": {"cell_A": [[0.0, 6.531, 0.0], [-6.661, 0.0, 0.0], [0.0, 0.0, 53.76]], "symbols": "F Fe Fe F F F F Fe Fe F F F F Fe Fe F F F F Fe Fe F F F F Fe Fe F F F F Fe Fe F F F F Fe Fe F F F F Fe Fe F F F F Fe Fe F F F F Fe Fe F F F F Fe Fe F F F F Fe Fe F F F F Fe Fe F F F F Fe Fe F F F Mg O Mg O Mg O Mg O Mg O Mg O Mg O Mg O Mg O Mg O Mg O Mg O Mg O Mg O Mg O Mg O Mg O Mg O Mg O Mg O Mg O Mg O Mg O Mg O Mg O Mg O Mg O Mg O Mg O Mg O Mg O Mg O Mg O Mg O Mg O Mg O Mg O Mg O Mg O Mg O Mg O Mg O Mg O Mg O Mg O", "substrate_atoms": 84, "positions_from_the_learned_potential_A": [[-3.31, 3.26, 6.73], [-3.32, 0.0, 8.04], [-1.65, 3.27, 7.78], [-1.66, 5.33, 7.83], [-1.66, 1.2, 7.84], [-3.33, 3.27, 9.22], [-3.33, 6.53, 9.97], [-3.33, 3.27, 11.17], [-1.66, 6.53, 11.25], [-1.67, 1.97, 11.21], [-1.67, 4.56, 11.21], [-3.33, 0.0, 12.48], [-3.33, 3.27, 13.15], [-3.33, 0.0, 14.45], [-1.67, 3.27, 14.45], [-1.67, 5.23, 14.45], [-1.67, 1.3, 14.45], [-3.33, 3.27, 15.75], [-3.33, 0.0, 16.42], [-3.33, 3.27, 17.72], [-1.67, 0.0, 17.72], [-1.67, 1.97, 17.72], [-1.67, 4.56, 17.72], [-3.33, 0.0, 19.01], [-3.33, 3.27, 19.68], [-3.33, 0.0, 20.98], [-1.67, 3.27, 20.98], [-1.67, 5.23, 20.98], [-1.67, 1.3, 20.98], [-3.33, 3.27, 22.28], [-3.33, 0.0, 22.95], [-3.37, 3.26, 24.17], [-1.66, 6.53, 24.2], [-1.69, 1.95, 24.35], [-1.7, 4.57, 24.3], [-3.53, 0.11, 25.79], [-3.44, 3.35, 26.1], [-3.38, 0.19, 27.79], [-1.72, 3.12, 27.16], [-1.8, 5.19, 27.63], [-1.52, 1.11, 27.42], [-3.33, 2.54, 28.29], [-6.64, 3.26, 6.73], [-6.65, 0.0, 8.04], [-4.98, 3.27, 7.78], [-4.99, 5.33, 7.83], [-4.99, 1.2, 7.84], [-0.0, 3.27, 9.22], [-6.66, 6.53, 9.97], [-0.0, 3.27, 11.17], [-4.99, 6.53, 11.25], [-5.0, 1.97, 11.21], [-5.0, 4.56, 11.21], [0.0, 0.0, 12.48], [0.0, 3.27, 13.15], [0.0, 0.0, 14.45], [-5.0, 3.27, 14.45], [-5.0, 5.23, 14.45], [-5.0, 1.3, 14.45], [0.0, 3.27, 15.75], [0.0, 0.0, 16.42], [0.0, 3.27, 17.72], [-5.0, 0.0, 17.72], [-5.0, 1.97, 17.72], [-5.0, 4.56, 17.72], [0.0, 0.0, 19.01], [0.0, 3.27, 19.68], [0.0, 0.0, 20.98], [-5.0, 3.27, 20.98], [-5.0, 5.23, 20.98], [-5.0, 1.3, 20.98], [0.0, 3.27, 22.28], [0.0, 0.0, 22.95], [-6.66, 3.29, 24.15], [-4.98, 6.52, 24.24], [-5.02, 1.96, 24.24], [-4.99, 4.56, 24.2], [-6.63, 6.35, 25.55], [-6.6, 3.24, 26.07], [-0.07, 6.14, 27.48], [-5.06, 3.11, 27.41], [-4.83, 5.08, 27.9], [-5.46, 1.09, 27.95], [-0.17, 3.42, 28.36], [-1.69, 6.24, 47.02], [-6.35, 5.59, 47.03], [-6.35, 5.59, 44.93], [-1.69, 6.24, 44.91], [-4.36, 4.93, 42.83], [-6.35, 5.59, 42.81], [-6.35, 5.59, 40.73], [-5.68, 1.02, 40.73], [-1.69, 6.24, 38.63], [-6.35, 5.59, 38.63], [-6.35, 5.59, 36.52], [-0.36, 3.63, 36.52], [-1.69, 6.24, 34.41], [-6.36, 5.59, 34.45], [-6.34, 5.6, 32.29], [-1.71, 6.24, 32.36], [-1.67, 6.21, 30.26], [-6.37, 5.64, 30.19], [-5.69, 1.01, 47.02], [-3.69, 0.36, 47.03], [-3.69, 0.36, 44.93], [-5.69, 1.02, 44.91], [-1.69, 6.24, 42.83], [-3.69, 0.36, 42.81], [-3.69, 0.36, 40.73], [-3.02, 2.32, 40.73], [-5.68, 1.02, 38.63], [-3.69, 0.36, 38.63], [-3.69, 0.36, 36.52], [-4.35, 4.94, 36.52], [-5.68, 1.02, 34.41], [-3.69, 0.36, 34.46], [-3.7, 0.36, 32.34], [-5.66, 1.0, 32.34], [-5.72, 1.07, 30.11], [-3.62, 0.3, 29.9], [-0.36, 3.63, 47.02], [-5.02, 2.97, 47.03], [-5.02, 2.97, 44.93], [-0.36, 3.63, 44.91], [-3.02, 2.32, 42.83], [-5.02, 2.98, 42.81], [-5.02, 2.98, 40.73], [-4.35, 4.94, 40.73], [-0.36, 3.63, 38.63], [-5.02, 2.98, 38.63], [-5.02, 2.98, 36.52], [-5.68, 1.02, 36.52], [-0.36, 3.63, 34.41], [-5.02, 2.98, 34.45], [-5.02, 2.98, 32.31], [-0.36, 3.64, 32.37], [-0.38, 3.62, 30.25], [-5.02, 2.97, 30.31], [-4.36, 4.93, 47.02], [-2.36, 4.28, 47.03], [-2.36, 4.28, 44.93], [-4.36, 4.93, 44.91], [-0.36, 3.63, 42.83], [-2.36, 4.28, 42.81], [-2.35, 4.28, 40.73], [-1.69, 6.24, 40.73], [-4.35, 4.94, 38.63], [-2.35, 4.28, 38.63], [-2.35, 4.28, 36.52], [-3.02, 2.32, 36.52], [-4.36, 4.94, 34.41], [-2.36, 4.28, 34.45], [-2.37, 4.28, 32.32], [-4.36, 4.96, 32.34], [-4.38, 4.89, 30.11], [-2.36, 4.29, 30.32], [-3.02, 2.32, 47.02], [-1.03, 1.67, 47.03], [-1.03, 1.67, 44.93], [-3.02, 2.32, 44.91], [-5.69, 1.02, 42.83], [-1.02, 1.67, 42.81], [-1.02, 1.67, 40.73], [-0.36, 3.63, 40.73], [-3.02, 2.32, 38.63], [-1.02, 1.67, 38.63], [-1.02, 1.67, 36.52], [-1.69, 6.24, 36.52], [-3.02, 2.32, 34.41], [-1.02, 1.67, 34.45], [-1.02, 1.67, 32.32], [-3.04, 2.29, 32.35], [-3.0, 2.35, 30.21], [-1.05, 1.64, 30.32]], "relaxed_positions_A": [[-3.31, 3.26, 6.73], [-3.32, 0.0, 8.04], [-1.65, 3.27, 7.78], [-1.66, 5.33, 7.83], [-1.66, 1.2, 7.84], [-3.33, 3.27, 9.22], [-3.33, 6.53, 9.97], [-3.33, 3.27, 11.17], [-1.66, 6.53, 11.25], [-1.67, 1.97, 11.21], [-1.67, 4.56, 11.21], [-3.33, 0.0, 12.48], [-3.33, 3.27, 13.15], [-3.33, 0.0, 14.45], [-1.67, 3.27, 14.45], [-1.67, 5.23, 14.45], [-1.67, 1.3, 14.45], [-3.33, 3.27, 15.75], [-3.33, 0.0, 16.42], [-3.33, 3.27, 17.72], [-1.67, 0.0, 17.72], [-1.67, 1.97, 17.72], [-1.67, 4.56, 17.72], [-3.33, 0.0, 19.01], [-3.33, 3.27, 19.68], [-3.33, 0.0, 20.98], [-1.67, 3.27, 20.98], [-1.67, 5.23, 20.98], [-1.67, 1.3, 20.98], [-3.33, 3.27, 22.28], [-3.33, 0.0, 22.95], [-3.36, 3.21, 24.2], [-1.67, 6.47, 24.39], [-1.67, 1.91, 24.35], [-1.67, 4.5, 24.32], [-3.4, 0.07, 25.7], [-3.53, 3.27, 26.15], [-3.29, 0.21, 27.8], [-1.69, 3.08, 27.08], [-1.89, 5.11, 27.36], [-1.46, 1.08, 27.34], [-3.25, 2.34, 28.28], [-6.64, 3.26, 6.73], [-6.65, 0.0, 8.04], [-4.98, 3.27, 7.78], [-4.99, 5.33, 7.83], [-4.99, 1.2, 7.84], [-0.0, 3.27, 9.22], [-6.66, 6.53, 9.97], [-0.0, 3.27, 11.17], [-4.99, 6.53, 11.25], [-5.0, 1.97, 11.21], [-5.0, 4.56, 11.21], [0.0, 0.0, 12.48], [0.0, 3.27, 13.15], [0.0, 0.0, 14.45], [-5.0, 3.27, 14.45], [-5.0, 5.23, 14.45], [-5.0, 1.3, 14.45], [0.0, 3.27, 15.75], [0.0, 0.0, 16.42], [0.0, 3.27, 17.72], [-5.0, 0.0, 17.72], [-5.0, 1.97, 17.72], [-5.0, 4.56, 17.72], [0.0, 0.0, 19.01], [0.0, 3.27, 19.68], [0.0, 0.0, 20.98], [-5.0, 3.27, 20.98], [-5.0, 5.23, 20.98], [-5.0, 1.3, 20.98], [0.0, 3.27, 22.28], [0.0, 0.0, 22.95], [-6.64, 3.21, 24.2], [-5.0, 6.48, 24.32], [-5.0, 1.9, 24.17], [-5.0, 4.52, 24.17], [-6.6, 6.23, 25.69], [-6.5, 3.01, 26.13], [-0.07, 5.94, 27.77], [-5.02, 3.07, 27.72], [-4.54, 5.13, 28.03], [-5.51, 1.02, 28.04], [-0.15, 3.77, 28.3], [-1.7, 6.3, 47.03], [-6.36, 5.64, 47.04], [-6.36, 5.64, 44.93], [-1.7, 6.3, 44.92], [-4.36, 4.99, 42.84], [-6.36, 5.64, 42.82], [-6.36, 5.64, 40.73], [-5.69, 1.07, 40.73], [-1.69, 6.3, 38.63], [-6.36, 5.64, 38.63], [-6.36, 5.64, 36.53], [-0.36, 3.69, 36.53], [-1.69, 6.3, 34.43], [-6.36, 5.65, 34.43], [-6.35, 5.66, 32.32], [-1.7, 6.3, 32.35], [-1.69, 6.31, 30.3], [-6.4, 5.7, 30.08], [-5.69, 1.07, 47.03], [-3.7, 0.42, 47.04], [-3.7, 0.42, 44.93], [-5.69, 1.07, 44.92], [-1.7, 6.3, 42.84], [-3.7, 0.42, 42.82], [-3.69, 0.42, 40.73], [-3.03, 2.38, 40.73], [-5.69, 1.07, 38.63], [-3.69, 0.42, 38.63], [-3.69, 0.42, 36.53], [-4.36, 4.99, 36.53], [-5.69, 1.07, 34.43], [-3.69, 0.42, 34.43], [-3.7, 0.42, 32.32], [-5.67, 1.07, 32.3], [-5.71, 1.11, 30.15], [-3.65, 0.39, 30.07], [-0.37, 3.68, 47.03], [-5.03, 3.03, 47.04], [-5.03, 3.03, 44.93], [-0.37, 3.68, 44.92], [-3.03, 2.38, 42.84], [-5.03, 3.03, 42.82], [-5.03, 3.03, 40.73], [-4.36, 4.99, 40.73], [-0.36, 3.69, 38.63], [-5.03, 3.03, 38.63], [-5.03, 3.03, 36.53], [-5.69, 1.07, 36.53], [-0.36, 3.69, 34.43], [-5.03, 3.03, 34.42], [-5.02, 3.04, 32.3], [-0.35, 3.71, 32.33], [-0.41, 3.68, 30.24], [-5.02, 3.04, 30.17], [-4.36, 4.99, 47.03], [-2.36, 4.34, 47.04], [-2.36, 4.34, 44.93], [-4.36, 4.99, 44.92], [-0.37, 3.68, 42.84], [-2.36, 4.34, 42.82], [-2.36, 4.34, 40.73], [-1.69, 6.3, 40.73], [-4.36, 4.99, 38.63], [-2.36, 4.34, 38.63], [-2.36, 4.34, 36.53], [-3.03, 2.38, 36.53], [-4.36, 4.99, 34.43], [-2.37, 4.34, 34.43], [-2.37, 4.34, 32.33], [-4.38, 5.01, 32.3], [-4.34, 4.98, 30.15], [-2.36, 4.36, 30.28], [-3.03, 2.38, 47.03], [-1.03, 1.72, 47.04], [-1.03, 1.72, 44.93], [-3.03, 2.38, 44.92], [-5.69, 1.07, 42.84], [-1.03, 1.72, 42.82], [-1.03, 1.73, 40.73], [-0.36, 3.69, 40.73], [-3.03, 2.38, 38.63], [-1.03, 1.73, 38.63], [-1.03, 1.73, 36.53], [-1.69, 6.3, 36.53], [-3.03, 2.38, 34.43], [-1.02, 1.73, 34.43], [-1.02, 1.73, 32.33], [-3.04, 2.37, 32.33], [-2.98, 2.4, 30.24], [-1.03, 1.73, 30.29]], "largest_force_eV_per_A": 0.038}, "notes_on_the_results": {"warnings": ["The slab of FeF₂ carries a field, by which its levels are put 0.21 eV higher at the interface than in its middle. The values are less sure for that.", "Alone, the slab of FeF₂ has states deep in its gap, as a face that isn't fully reconstructed does. Its bare levels, the dipole and the work may therefore be far from a real surface's, and so may the line-up where the crystals hardly bond.", "FeF₂'s d shells can be filled in several ways of nearly equal energy, and no lower one was sought, in the bulk or in a slab. Its gap and the work are less sure for that."]}, "run_times": ["structure search with the learned potential PET-MAD and D3 (174 atoms): 283 s on 16 vCPUs (Intel Xeon).", "r²SCAN+rVV10 potentials and edges of a bulk crystal in our DFT code, 2 runs (2 to 6 atoms): 6 s each on 16 vCPUs (AMD EPYC, Intel Xeon).", "HSE06 band edges of a bulk crystal in our DFT code, 2 runs (2 to 6 atoms): 4 to 11 s each on 16 vCPUs (AMD EPYC).", "r²SCAN+rVV10 relaxation of a slab in our DFT code (174 atoms): 5,703 s on 60 vCPUs (AMD EPYC).", "r²SCAN+rVV10 relaxation of a slab in our DFT code, 2 runs (174 atoms): 1,556 to 3,938 s each on 60 vCPUs (Intel Xeon).", "r²SCAN+rVV10 single point of a slab in our DFT code (174 atoms): 582 s on 60 vCPUs (Intel Xeon).", "r²SCAN+rVV10 relaxation of a slab in our DFT code, 2 runs (84 to 90 atoms): 103 to 934 s each on 16 vCPUs (AMD EPYC, Intel Xeon).", "r²SCAN+rVV10 single point of a slab in our DFT code, 2 runs (84 to 90 atoms): 45 to 236 s each on 16 vCPUs (AMD EPYC)."]}